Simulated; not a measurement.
{"series": "Diffusion of Fe along grain boundaries of Al (fcc)", "what_changes": "the boundary", "about": "These values are gathered from the members' own records, and the series may have further members that aren't given here. A pair of members is compared in the methods that have both. The methods disagree on it if two put it in opposite orders, each by more than any stated margin, and it's otherwise too close to tell if one is within that margin. Signs are counted likewise. A percentage is null where the mean size is within the margin. Agreement between methods doesn't show that they're right.", "quantities": [{"quantity": "activation energy in the easiest direction, in eV", "methods_and_checks": ["r²SCAN forms and saddles in the DFT code, from a learned potential's search, with the other methods as single points on those structures, scaled to their own lattices. They're at 0 K, with one defect in a small periodic cell. Each activation energy counts from the lowest state in its own cell, so a boundary that binds the mover can have a higher one than the crystal and still carry more. H, B, C, N and O were made to travel only as interstitials. This sort missed its lab check, of activation energies in metals. Differences between guests in one metal were off by 0.41 eV, or 148% of their measured size. Differences between metals' self-diffusion were off by 0.50 eV, or 54% of their measured size. Most guests' measurements are of the triple product, which includes segregation, and were compared with the route's top over the guest in the perfect crystal. The median of three of our higher-energy boundaries stood for a polycrystal. Each was taken in its easiest direction, though a real polycrystal needs the harder ones too."], "members": [{"member": "Σ9 (221)[1-10] symmetric tilt boundary", "r²SCAN": 0.84, "PBEsol": 0.93, "RPBE": 0.84}, {"member": "Σ7 (321)[-111] symmetric tilt boundary", "note": "For Fe in place of Al, with one Al vacancy, at the boundary: the host can rebuild around it into a structure that is 0.11 eV lower in r²SCAN, at the relaxations' settings. That was set aside, so its forms here are only metastable, and a route through rebuilt ones might have a lower top.", "r²SCAN": 1.58, "PBEsol": 1.38, "RPBE": 1.26}, {"member": "Σ5 (210)[001] symmetric tilt boundary", "note": "For Fe in place of Al, with one Al vacancy, at the boundary: the host can rebuild around it into a structure that is 0.12 eV lower in r²SCAN, at the relaxations' settings. That was set aside, so its forms here are only metastable, and a route through rebuilt ones might have a lower top. For Fe as an interstitial, or on a site beside an interstitial Al atom, at the boundary: at its highest point along [001] the two sides have sheared by 0.4 Å, which one defect couldn't do to a wide boundary, so that barrier may depend on the cell's width.", "r²SCAN": 1.4, "PBEsol": 1.41, "RPBE": 1.26}], "agreement": {"margin": 0.05, "PBEsol against r²SCAN": {"on_each_member's_sign": {"agree": 3, "disagree": 0}, "on_each_pair's_order": {"agree": 2, "disagree": 0, "too_close_to_tell": 1}, "mean_difference": -0.0333, "mean_absolute_difference_as_percent_of_the_mean_size": 7.9, "mean_absolute_difference_in_changes_between_members_as_percent_of_their_mean_size": 39.2}, "RPBE against r²SCAN": {"on_each_member's_sign": {"agree": 3, "disagree": 0}, "on_each_pair's_order": {"agree": 2, "disagree": 0, "too_close_to_tell": 1}, "mean_difference": -0.153, "mean_absolute_difference_as_percent_of_the_mean_size": 12.0, "mean_absolute_difference_in_changes_between_members_as_percent_of_their_mean_size": 43.2}}}, {"quantity": "segregation energy of the lowest state, in eV (negative where it's bound)", "methods_and_checks": ["r²SCAN forms and saddles in the DFT code, from a learned potential's search, with the other methods as single points on those structures, scaled to their own lattices. They're at 0 K, with one defect in a small periodic cell. Each activation energy counts from the lowest state in its own cell, so a boundary that binds the mover can have a higher one than the crystal and still carry more. H, B, C, N and O were made to travel only as interstitials. This sort missed its lab check, of activation energies in metals. Differences between guests in one metal were off by 0.41 eV, or 148% of their measured size. Differences between metals' self-diffusion were off by 0.50 eV, or 54% of their measured size. Most guests' measurements are of the triple product, which includes segregation, and were compared with the route's top over the guest in the perfect crystal. The median of three of our higher-energy boundaries stood for a polycrystal. Each was taken in its easiest direction, though a real polycrystal needs the harder ones too."], "members": [{"member": "Σ9 (221)[1-10] symmetric tilt boundary", "r²SCAN": -0.28, "PBEsol": -0.67, "RPBE": -0.5}, {"member": "Σ7 (321)[-111] symmetric tilt boundary", "note": "For Fe in place of Al, with one Al vacancy, at the boundary: the host can rebuild around it into a structure that is 0.11 eV lower in r²SCAN, at the relaxations' settings. That was set aside, so its forms here are only metastable, and a route through rebuilt ones might have a lower top.", "r²SCAN": -0.67, "PBEsol": -1.0, "RPBE": -0.81}, {"member": "Σ5 (210)[001] symmetric tilt boundary", "note": "For Fe in place of Al, with one Al vacancy, at the boundary: the host can rebuild around it into a structure that is 0.12 eV lower in r²SCAN, at the relaxations' settings. That was set aside, so its forms here are only metastable, and a route through rebuilt ones might have a lower top. For Fe as an interstitial, or on a site beside an interstitial Al atom, at the boundary: at its highest point along [001] the two sides have sheared by 0.4 Å, which one defect couldn't do to a wide boundary, so that barrier may depend on the cell's width.", "r²SCAN": -0.72, "PBEsol": -1.03, "RPBE": -0.83}], "agreement": {"margin": 0.05, "PBEsol against r²SCAN": {"on_each_member's_sign": {"agree": 3, "disagree": 0}, "on_each_pair's_order": {"agree": 2, "disagree": 0, "too_close_to_tell": 1}, "mean_difference": -0.343, "mean_absolute_difference_as_percent_of_the_mean_size": 61.7, "mean_absolute_difference_in_changes_between_members_as_percent_of_their_mean_size": 18.2}, "RPBE against r²SCAN": {"on_each_member's_sign": {"agree": 3, "disagree": 0}, "on_each_pair's_order": {"agree": 2, "disagree": 0, "too_close_to_tell": 1}, "mean_difference": -0.157, "mean_absolute_difference_as_percent_of_the_mean_size": 28.1, "mean_absolute_difference_in_changes_between_members_as_percent_of_their_mean_size": 25.0}}}, {"quantity": "activation energy in the easiest direction less the perfect crystal's, in eV", "methods_and_checks": ["r²SCAN forms and saddles in the DFT code, from a learned potential's search, with the other methods as single points on those structures, scaled to their own lattices. They're at 0 K, with one defect in a small periodic cell. Each activation energy counts from the lowest state in its own cell, so a boundary that binds the mover can have a higher one than the crystal and still carry more. H, B, C, N and O were made to travel only as interstitials. This sort missed its lab check, of activation energies in metals. Differences between guests in one metal were off by 0.41 eV, or 148% of their measured size. Differences between metals' self-diffusion were off by 0.50 eV, or 54% of their measured size. Most guests' measurements are of the triple product, which includes segregation, and were compared with the route's top over the guest in the perfect crystal. The median of three of our higher-energy boundaries stood for a polycrystal. Each was taken in its easiest direction, though a real polycrystal needs the harder ones too."], "members": [{"member": "Σ9 (221)[1-10] symmetric tilt boundary", "r²SCAN": -1.21, "PBEsol": -1.32, "RPBE": -1.06}, {"member": "Σ7 (321)[-111] symmetric tilt boundary", "note": "For Fe in place of Al, with one Al vacancy, at the boundary: the host can rebuild around it into a structure that is 0.11 eV lower in r²SCAN, at the relaxations' settings. That was set aside, so its forms here are only metastable, and a route through rebuilt ones might have a lower top.", "r²SCAN": -0.47, "PBEsol": -0.86, "RPBE": -0.64}, {"member": "Σ5 (210)[001] symmetric tilt boundary", "note": "For Fe in place of Al, with one Al vacancy, at the boundary: the host can rebuild around it into a structure that is 0.12 eV lower in r²SCAN, at the relaxations' settings. That was set aside, so its forms here are only metastable, and a route through rebuilt ones might have a lower top. For Fe as an interstitial, or on a site beside an interstitial Al atom, at the boundary: at its highest point along [001] the two sides have sheared by 0.4 Å, which one defect couldn't do to a wide boundary, so that barrier may depend on the cell's width.", "r²SCAN": -0.65, "PBEsol": -0.83, "RPBE": -0.64}], "agreement": {"margin": 0.05, "PBEsol against r²SCAN": {"on_each_member's_sign": {"agree": 3, "disagree": 0}, "on_each_pair's_order": {"agree": 2, "disagree": 0, "too_close_to_tell": 1}, "mean_difference": -0.227, "mean_absolute_difference_as_percent_of_the_mean_size": 29.2, "mean_absolute_difference_in_changes_between_members_as_percent_of_their_mean_size": 37.8}, "RPBE against r²SCAN": {"on_each_member's_sign": {"agree": 3, "disagree": 0}, "on_each_pair's_order": {"agree": 2, "disagree": 0, "too_close_to_tell": 1}, "mean_difference": -0.00333, "mean_absolute_difference_as_percent_of_the_mean_size": 14.2, "mean_absolute_difference_in_changes_between_members_as_percent_of_their_mean_size": 43.2}}}, {"quantity": "activation energy of that mover's dilute flux in the easiest direction less the perfect crystal's, in eV (with the segregation energy counted)", "methods_and_checks": ["r²SCAN forms and saddles in the DFT code, from a learned potential's search, with the other methods as single points on those structures, scaled to their own lattices. They're at 0 K, with one defect in a small periodic cell. Each activation energy counts from the lowest state in its own cell, so a boundary that binds the mover can have a higher one than the crystal and still carry more. H, B, C, N and O were made to travel only as interstitials. This sort missed its lab check, of activation energies in metals. Differences between guests in one metal were off by 0.41 eV, or 148% of their measured size. Differences between metals' self-diffusion were off by 0.50 eV, or 54% of their measured size. Most guests' measurements are of the triple product, which includes segregation, and were compared with the route's top over the guest in the perfect crystal. The median of three of our higher-energy boundaries stood for a polycrystal. Each was taken in its easiest direction, though a real polycrystal needs the harder ones too."], "members": [{"member": "Σ9 (221)[1-10] symmetric tilt boundary", "r²SCAN": -1.49, "PBEsol": -1.98, "RPBE": -1.56}, {"member": "Σ7 (321)[-111] symmetric tilt boundary", "note": "For Fe in place of Al, with one Al vacancy, at the boundary: the host can rebuild around it into a structure that is 0.11 eV lower in r²SCAN, at the relaxations' settings. That was set aside, so its forms here are only metastable, and a route through rebuilt ones might have a lower top.", "r²SCAN": -1.13, "PBEsol": -1.86, "RPBE": -1.45}, {"member": "Σ5 (210)[001] symmetric tilt boundary", "note": "For Fe in place of Al, with one Al vacancy, at the boundary: the host can rebuild around it into a structure that is 0.12 eV lower in r²SCAN, at the relaxations' settings. That was set aside, so its forms here are only metastable, and a route through rebuilt ones might have a lower top. For Fe as an interstitial, or on a site beside an interstitial Al atom, at the boundary: at its highest point along [001] the two sides have sheared by 0.4 Å, which one defect couldn't do to a wide boundary, so that barrier may depend on the cell's width.", "r²SCAN": -1.37, "PBEsol": -1.87, "RPBE": -1.47}], "agreement": {"margin": 0.05, "PBEsol against r²SCAN": {"on_each_member's_sign": {"agree": 3, "disagree": 0}, "on_each_pair's_order": {"agree": 2, "disagree": 0, "too_close_to_tell": 1}, "mean_difference": -0.573, "mean_absolute_difference_as_percent_of_the_mean_size": 43.1, "mean_absolute_difference_in_changes_between_members_as_percent_of_their_mean_size": 66.7}, "RPBE against r²SCAN": {"on_each_member's_sign": {"agree": 3, "disagree": 0}, "on_each_pair's_order": {"agree": 2, "disagree": 0, "too_close_to_tell": 1}, "mean_difference": -0.163, "mean_absolute_difference_as_percent_of_the_mean_size": 12.3, "mean_absolute_difference_in_changes_between_members_as_percent_of_their_mean_size": 69.4}}}]}